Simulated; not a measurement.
{"formula": "Ag3Ga2AlSe6", "space_group": "I-4", "property": "pair of antisites", "of": {"defect": "Al and Ga on each other's sites", "charge": 0}, "method": {"name": "r²SCAN supercell, relaxed in a fixed cell", "program": "dft", "known_error": "It wasn't checked against measurement; in our tests larger cells changed it by up to 0.52 eV, and may change it by more where the two atoms aren't neighbours or leave their sites."}, "notes": ["Two nearby atoms of unlike elements, from among Ag, Al and Ga, were exchanged in a supercell of 120 atoms that repeats every 13.4 Å, and all atoms were relaxed in the fixed cell.", "Only the neutral defect was calculated, though in a crystal with a gap a charged one may cost less.", "An element's sites are numbered in the order in which the structure lists them.", "The remaining notes are on the crystal's structure and ground state.", "r²SCAN puts Cu's and Ag's filled d levels too high, so such a compound's gap is typically 0.6 to 1.1 eV too narrow, and can close."], "values": {"energy_to_exchange_two_nearby_atoms_eV": -0.02}, "structure": {"cell": {"a": 6.013, "c": 32.902}, "sites": [["Ag", "2a", 0, 0, 0], ["Ag", "2c", 0, 0.5, 0.25], ["Ag", "4e", 0, 0, 0.3341], ["Ag", "4f", 0, 0.5, 0.5832], ["Ga", "2b", 0, 0, 0.5], ["Ga", "2d", 0, 0.5, 0.75], ["Ga", "4e", 0, 0, 0.1667], ["Al", "4f", 0, 0.5, 0.0832], ["Se", "8g", 0.2147, 0.2506, 0.1244], ["Se", "8g", 0.2151, 0.251, 0.4581], ["Se", "8g", 0.2182, 0.2505, 0.7918]], "relaxed_in": "r²SCAN", "starting_structure": "a guess, made by putting other elements into another crystal's structure, and relaxing or resizing it with learned potentials"}, "ground_state": {"method": "r²SCAN", "program": "dft", "energy_above_hull_meV_per_atom": 0, "magnetic_order": "none"}, "notes_on_the_results": {"notes": ["The cheapest pair is Al–Ga1 (4.07 Å), whose exchange takes −0.02 eV. Since that is below zero, the crystal is lower with some atoms exchanged than in this order.", "The mean distance to the atoms that were nearest to each site goes from 2.40 to 2.42 Å with Ga on Al's site (4 Se) and from 2.42 to 2.40 Å with Al on Ga1's site (4 Se).", "The crystal's gap in r²SCAN is 1.13 eV, and the swap leaves no level deep in it, and no free electrons or holes.", "A learned potential (PET-OMat) gave DFT its first guesses, and found no other low minimum by pushing the atoms around this pair, leaving aside any in which it goes back. Also relaxed: Al–Ga3 (4.07 Å), 0.01 eV higher; Al–Ga2 (6.94 Å), 0.02 eV higher. Further pairs were relaxed only with that potential, which puts Ag2–Ga2 (4.25 Å), Ag3–Ga3 (4.25 Å), Ag4–Al (4.25 Å) and 11 more higher, though it can misrank them."]}, "run_times": {"this_property": ["The learned potential PET-OMat, relaxations of a supercell with an antisite pair (120 atoms, 17 defect positions): 91 s on 16 vCPUs (AMD EPYC).", "r²SCAN relaxation in a fixed cell, 4 runs (120 atoms, 4 k-points, 4 steps): 72 s to 2.0 min each on 16 vCPUs (AMD EPYC), summing to 6.7 min.", "r²SCAN single point, 9 runs (120 atoms): from 2.0 min to 2.9 min (both of those: 4 k-points, spin-polarised) on 16 vCPUs (AMD EPYC), summing to 20 min.", "r²SCAN single point, 2 runs (24 atoms): 25 s (20 k-points) and 43 s (45 k-points) on 4 vCPUs (AMD EPYC).", "Together these used 7.6 vCPU-hours.", "Its runs, timed or not, include those on the perfect crystal."]}}